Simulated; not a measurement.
{"material": "I4₁md NbP(101) on P-3m1 La₂O₂Se(01-11)", "family": "metals on semiconductors and insulators", "design": {"substrate": "La2O2Se", "film": "NbP", "fit": 1}, "method": "One abrupt interface between two stoichiometric slabs in vacuum, at 0 K, with the film strained to the substrate. Indices are on the axes of each space group's standard setting. Each crystal was relaxed beforehand in r²SCAN+rVV10 in VASP. The learned potential PET-MAD ranked its faces and endings, and with D3 chose the arrangement, and but for magnetic metals and some other magnets set the film's thinning and inner displacements and each slab's far face, which DFT holds as they are. r²SCAN+rVV10 in our DFT code (PAW, 480 eV, dipole correction) relaxed up to 6 Å on each side of the interface, and the same atoms of each slab alone, for up to three pairs of endings. The values are those of the pair with the highest work of separation less the cost of its two cuts, which is the potential's less what the bare slabs gain in DFT. Band edges are those of the unstrained bulk crystals in HSE06, plus any spin–orbit shift from r²SCAN in VASP, lined up by the atoms' potentials in each slab's middle, and followed to the interface along any field there.", "check_against_measurements": {"summary": "The barriers were compared with published measurements on 249 pairs, whatever face was measured and with a pair's two barriers related by its measured gap, and were 0.45 eV off for electrons and 0.53 for holes (root mean square), with the largest misses on wide gaps. Their differences between two substrates under one metal beat predicting none, though for electrons only narrowly without the gaps of over 5 eV, but those between two metals on one substrate didn't: they were 0.44 eV off against 0.38, though 70% of those measured at 0.2 eV or more had the right sign. The works were compared with those of 62 pairs, mostly from liquid drops on ceramics or glass and then raised by 28% (the median by which the solid metals' calculated surface energies exceed their liquids' measured surface tensions), and were 0.76 J/m² too high on average, most of all on nitrides, SiC and diamond, and their differences were worse than predicting none (1.04 against 0.54 J/m²). The dipole is unchecked. Where two metals' barriers were calculated to differ by 0.65 eV or more, the measured difference was typically a third of that, so a ranking of metals is the calculation's, and may not hold in real contacts. The 25 electron barriers that were calculated at 0.6 eV or less, with 1.5 eV or more for holes, were 0.5 eV too low on average. About a fifth of the library was added after this comparison: most of its magnets, ordered alloys and semimetals, every crystal of over 24 atoms, and those with Pr, Nd or a noble gas. Eleven electron barriers with those metals, seven of them Cr's, were then 0.77 eV off, or 0.43 without Cr on BN, which was 2.2 eV too low. Three more were stopped unfinished.", "properties": {"electron barrier": {"bar": "missed, with an error in a change of substrate of 0.63 eV, against a bar of 0.40 and 1.31 for predicting no change", "least_change_taken_as_resolved": "0.65 eV"}, "hole barrier": {"bar": "missed, with an error in a change of substrate of 0.80 eV, against a bar of 0.40 and 1.71 for predicting no change", "least_change_taken_as_resolved": "0.8 eV"}}, "failed": {"a barrier's change between two metals on one substrate": "an error of 0.44 eV, against a bar of 0.40 and 0.38 for predicting no change", "work of separation": "an error in a change of 1.04 J/m², against a bar of 0.45 and 0.54 for predicting no change"}}, "known_limit": "Against measurements of liquid metals on crystals with a gap, this method's works of separation did worse than predicting no change. They are those of ideal, clean faces, and can be many times the measured ones, above all on diamond, SiC and nitrides.", "warnings": ["Nothing tests how far the two crystals would react in time, or whether this interface could be grown. Other faces, endings or oxygen contents can give very different values."], "caution": "Some of these results are doubtful; see the notes after them.", "substrate": {"formula": "La2O2Se", "space_group": "P-3m1", "lattice_lengths_A": [4.074, 4.074, 7.153], "face": "(01-11)", "cells_in_the_ending": 1, "outer_planes_before_relaxing": "O, La₂Se at 0.9 Å, O at 1.8 Å", "on_the_relaxed_bare_face": "each element's outermost atom lies at a depth of 0.0 Å for O, 0.5 Å for Se and 0.5 Å for La", "hse06_gap_eV": 3.26, "r2scan_rvv10_gap_without_spin_orbit_coupling_eV": 2.71, "spin_orbit_coupling_included": true, "bare_ionisation_energy_eV": 5.07, "bare_electron_affinity_eV": 1.81}, "film": {"formula": "NbP", "space_group": "I4_1md", "lattice_lengths_A": [3.334, 3.334, 11.399], "face": "(101)", "cells_in_the_ending": 1, "outer_planes_before_relaxing": "P, Nb at 0.5 Å, Nb at 1.3 Å, P at 2.4 Å", "on_the_relaxed_bare_face": "each element's outermost atom lies at a depth of 0.0 Å for P and 0.5 Å for Nb", "note": "The lattice lengths are the unstrained crystal's, and the bare levels the strained film's.", "bare_work_function_eV": 4.59}, "fit": "5 cells of NbP(101) on 3 of La₂O₂Se(01-11), with [15-1] along [10-1-1], in 97.5 Å² and 170 atoms; the film is strained by +2.9% and −4.3% in the plane and +1.0% along its normal", "values": {"electron_barrier_eV": 1.19, "hole_barrier_eV": 2.07, "work_of_separation_J_per_m2": 1.19, "shortest_distance_across_A": 2.11, "interface_dipole_eV": 1.59}, "standard_errors": {}, "definitions": {"electron_barrier_eV": "The substrate's conduction edge less the Fermi level.", "hole_barrier_eV": "The Fermi level less the substrate's valence edge.", "work_of_separation_J_per_m2": "The energy to part the interface into two relaxed slabs, with the film still strained.", "shortest_distance_across_A": "The shortest distance between an atom of the substrate and one of the film.", "interface_dipole_eV": "How far joining raises the film's levels against the substrate's, from where a common vacuum level puts them."}, "search": ["the learned potential PET-MAD, with D3's dispersion, relaxed 32 placings of 2 pairs of endings, and has a work of separation of 1.45 J/m² for this one", "La₂O₂Se ends, before relaxing and in one cell of its face, in O, La₂Se at 0.9 Å, O at 1.8 Å", "NbP ends, before relaxing and in one cell of its face, in P, Nb at 0.5 Å, Nb at 1.3 Å, P at 2.4 Å"], "other_endings": ["in the same DFT with NbP ending in P, P at 0.8 Å, Nb at 1.3 Å, Nb at 2.1 Å, which ranks 0.31 J/m² behind: electron barrier 1.95 eV, hole barrier 1.31 eV, dipole +1.85 eV and work of separation 1.05 J/m², with a bare work function of 5.61 eV for NbP and P–O nearest across (its joined cell's furthest atom, of O, moved 0.55 Å)"], "bonding": "shortest distance across 2.11 Å (Nb–O, the film's atom first); contacts within 1.17 times their covalent radii and 0.7 Å of both atoms' shortest: Nb–O 4.1 per nm² at 2.11–2.27 Å, Nb–Se 4.1 per nm² at 2.75–2.80 Å, P–La 8.2 per nm² at 2.85–3.43 Å, Nb–La 1.0 per nm² at 3.40 Å", "structure": {"cell_A": [[6.111, 7.975, 0.0], [-6.111, 7.975, 0.0], [0.0, 0.0, 44.8]], "symbols": "O La Se La O O La Se La O O La Se La O O La Se La O O La Se La O O La Se La O O La Se La O O La Se La O O La Se La O O La Se La O O La Se La O O La Se La O O La Se La O O La Se La O O La Se La O O La Se La O O La Se La O O La Se La O P Nb Nb P P Nb Nb P P Nb Nb P P Nb Nb P P Nb Nb P P Nb Nb P P Nb Nb P P Nb Nb P P Nb Nb P P Nb Nb P P Nb Nb P P Nb Nb P P Nb Nb P P Nb Nb P P Nb Nb P P Nb Nb P P Nb Nb P P Nb Nb P P Nb Nb P P Nb Nb P", "substrate_atoms": 90, "positions_from_the_learned_potential_A": [[2.03, 11.28, 6.91], [-0.01, 10.21, 7.43], [-0.0, 15.73, 7.39], [-4.08, 5.4, 7.82], [-0.0, 12.36, 8.59], [-0.0, 9.69, 9.78], [2.03, 8.61, 10.53], [-4.08, 6.25, 10.72], [-0.0, 11.84, 10.89], [2.04, 10.76, 11.61], [2.04, 8.14, 12.94], [-4.07, 7.05, 13.72], [0.0, 12.66, 13.86], [2.04, 10.29, 14.0], [0.0, 9.2, 14.78], [-4.07, 6.58, 16.1], [0.0, 13.47, 16.88], [2.04, 11.1, 17.02], [-0.0, 8.73, 17.17], [0.0, 15.62, 17.94], [0.02, 12.98, 19.22], [2.05, 11.94, 20.05], [0.01, 9.57, 20.24], [-0.02, 15.09, 20.3], [-3.92, 6.18, 21.01], [2.38, 11.44, 22.53], [0.04, 10.57, 23.06], [-2.75, 8.05, 24.78], [-4.23, 5.63, 23.27], [0.02, 12.76, 22.28], [-2.04, 11.28, 6.91], [-4.08, 10.21, 7.43], [2.03, 7.75, 7.39], [4.07, 5.4, 7.82], [2.04, 4.38, 8.59], [-4.08, 9.69, 9.78], [-2.04, 8.61, 10.53], [4.07, 6.25, 10.72], [2.04, 3.86, 10.89], [-2.04, 10.76, 11.61], [-2.04, 8.14, 12.94], [4.07, 7.05, 13.72], [2.04, 4.68, 13.86], [-2.04, 10.29, 14.0], [-4.07, 9.2, 14.78], [4.07, 6.58, 16.1], [2.04, 5.49, 16.88], [-2.04, 11.1, 17.02], [-4.07, 8.73, 17.17], [2.04, 7.64, 17.94], [2.01, 5.02, 19.27], [-2.02, 11.94, 20.08], [-4.07, 9.56, 20.25], [2.03, 7.2, 20.29], [3.96, 6.12, 21.03], [-2.18, 11.29, 22.51], [-4.19, 10.46, 23.23], [-0.02, 0.08, 23.11], [4.18, 5.65, 23.39], [2.09, 4.76, 24.14], [-0.0, 3.3, 6.91], [4.07, 10.21, 7.43], [-2.04, 7.75, 7.39], [-0.0, 5.4, 7.82], [-2.04, 4.38, 8.59], [4.07, 9.69, 9.78], [-0.0, 0.64, 10.53], [-0.0, 6.25, 10.72], [-2.04, 3.86, 10.89], [0.0, 2.79, 11.61], [-0.0, 0.16, 12.94], [0.0, 7.05, 13.72], [-2.04, 4.68, 13.86], [-0.0, 2.31, 14.0], [4.07, 9.2, 14.78], [-0.0, 6.58, 16.1], [-2.04, 5.49, 16.88], [0.0, 3.12, 17.02], [4.07, 8.73, 17.17], [-2.04, 7.64, 17.94], [-2.02, 5.03, 19.24], [-0.02, 3.94, 20.0], [4.07, 9.55, 20.24], [-2.01, 7.22, 20.22], [-0.04, 6.18, 21.11], [-0.11, 3.59, 22.41], [4.13, 10.26, 23.37], [2.1, 8.01, 23.48], [0.1, 5.68, 23.39], [-2.95, 4.78, 25.4], [-0.32, 9.6, 37.89], [-4.37, 8.0, 36.66], [-0.92, 8.0, 36.0], [-2.83, 9.59, 35.51], [0.46, 9.59, 34.62], [-3.31, 8.0, 33.57], [-0.0, 8.0, 32.74], [-1.88, 9.59, 32.24], [1.43, 9.59, 31.42], [-2.34, 8.0, 30.35], [0.96, 8.0, 29.52], [-0.93, 9.61, 29.01], [-3.71, 7.98, 28.25], [-1.41, 8.04, 27.16], [-4.24, 9.55, 26.47], [0.09, 9.68, 25.89], [-0.32, 12.79, 37.89], [1.74, 3.21, 36.66], [-0.92, 11.19, 36.0], [3.28, 4.81, 35.51], [0.46, 12.78, 34.62], [-3.31, 11.19, 33.57], [-0.0, 11.19, 32.74], [-1.88, 12.78, 32.24], [1.43, 12.78, 31.42], [-2.36, 11.2, 30.34], [0.96, 11.18, 29.53], [-0.92, 12.79, 29.0], [2.4, 3.24, 28.2], [-1.4, 11.23, 27.13], [1.95, 4.75, 26.24], [0.01, 12.79, 25.68], [5.79, 8.0, 37.89], [1.74, 6.4, 36.66], [-0.92, 14.38, 36.0], [3.28, 8.0, 35.51], [-5.65, 8.0, 34.62], [2.8, 6.4, 33.57], [-0.0, 14.38, 32.74], [4.23, 8.0, 32.24], [-4.68, 8.0, 31.42], [3.75, 6.4, 30.33], [0.96, 14.38, 29.55], [5.18, 7.99, 29.02], [2.39, 6.41, 28.14], [4.72, 6.39, 27.12], [1.97, 8.05, 26.25], [-6.05, 7.95, 25.94], [-0.32, 3.22, 37.89], [1.74, 9.59, 36.66], [-0.92, 1.62, 36.0], [3.28, 11.19, 35.51], [0.46, 3.21, 34.62], [2.8, 9.59, 33.57], [-0.0, 1.62, 32.74], [-1.88, 3.21, 32.24], [1.43, 3.21, 31.42], [3.76, 9.59, 30.33], [0.96, 1.62, 29.52], [-0.92, 3.22, 28.97], [2.4, 9.58, 28.18], [4.72, 9.56, 27.13], [1.97, 11.29, 26.4], [-0.02, 3.13, 25.71], [-0.32, 6.41, 37.89], [1.74, 12.78, 36.66], [-0.92, 4.81, 36.0], [-2.83, 6.4, 35.51], [0.46, 6.4, 34.62], [-3.31, 4.81, 33.57], [-0.0, 4.81, 32.74], [-1.88, 6.4, 32.24], [1.43, 6.4, 31.42], [-2.34, 4.8, 30.35], [0.96, 4.81, 29.53], [-0.93, 6.39, 28.99], [2.39, 12.79, 28.27], [-1.47, 4.78, 27.07], [-4.14, 6.38, 26.42], [0.13, 6.42, 26.11]], "relaxed_positions_A": [[2.03, 11.28, 6.91], [-0.01, 10.21, 7.43], [-0.0, 15.73, 7.39], [-4.08, 5.4, 7.82], [-0.0, 12.36, 8.59], [-0.0, 9.69, 9.78], [2.03, 8.61, 10.53], [-4.08, 6.25, 10.72], [-0.0, 11.84, 10.89], [2.04, 10.76, 11.61], [2.04, 8.14, 12.94], [-4.07, 7.05, 13.72], [0.0, 12.66, 13.86], [2.04, 10.29, 14.0], [0.0, 9.2, 14.78], [-4.07, 6.58, 16.1], [0.0, 13.47, 16.88], [2.04, 11.1, 17.02], [0.0, 8.73, 17.17], [0.0, 15.62, 17.94], [0.01, 12.97, 19.21], [2.02, 11.93, 20.1], [-0.01, 9.55, 20.25], [-0.03, 15.07, 20.33], [-3.92, 6.17, 21.04], [2.35, 11.43, 22.56], [-0.0, 10.57, 23.11], [-2.68, 8.0, 24.76], [-4.27, 5.64, 23.31], [-0.0, 12.73, 22.21], [-2.04, 11.28, 6.91], [-4.08, 10.21, 7.43], [2.03, 7.75, 7.39], [4.07, 5.4, 7.82], [2.04, 4.38, 8.59], [-4.08, 9.69, 9.78], [-2.04, 8.61, 10.53], [4.07, 6.25, 10.72], [2.04, 3.86, 10.89], [-2.04, 10.76, 11.61], [-2.04, 8.14, 12.94], [4.07, 7.05, 13.72], [2.04, 4.68, 13.86], [-2.04, 10.29, 14.0], [-4.07, 9.2, 14.78], [4.07, 6.58, 16.1], [2.04, 5.49, 16.88], [-2.04, 11.1, 17.02], [-4.07, 8.73, 17.17], [2.04, 7.64, 17.94], [1.98, 5.01, 19.27], [-2.02, 11.93, 20.12], [-4.08, 9.54, 20.24], [2.01, 7.19, 20.32], [3.94, 6.12, 21.04], [-2.21, 11.28, 22.51], [-4.21, 10.45, 23.24], [-0.05, 0.06, 23.14], [4.15, 5.64, 23.42], [2.02, 4.71, 24.16], [-0.0, 3.3, 6.91], [4.07, 10.21, 7.43], [-2.04, 7.75, 7.39], [-0.0, 5.4, 7.82], [-2.04, 4.38, 8.59], [4.07, 9.69, 9.78], [-0.0, 0.64, 10.53], [-0.0, 6.25, 10.72], [-2.04, 3.86, 10.89], [0.0, 2.79, 11.61], [0.0, 0.16, 12.94], [0.0, 7.05, 13.72], [-2.04, 4.68, 13.86], [0.0, 2.31, 14.0], [4.07, 9.2, 14.78], [0.0, 6.58, 16.1], [-2.04, 5.49, 16.88], [0.0, 3.12, 17.02], [4.07, 8.73, 17.17], [-2.04, 7.64, 17.94], [-2.04, 5.02, 19.24], [-0.04, 3.93, 20.04], [4.05, 9.53, 20.23], [-2.03, 7.2, 20.23], [-0.07, 6.17, 21.15], [-0.15, 3.57, 22.41], [4.11, 10.26, 23.4], [2.04, 7.99, 23.47], [0.03, 5.66, 23.47], [-2.92, 4.73, 25.4], [-0.26, 9.56, 37.95], [-4.3, 7.96, 36.71], [-0.86, 7.96, 36.05], [-2.77, 9.55, 35.56], [0.52, 9.56, 34.67], [-3.24, 7.96, 33.62], [0.06, 7.96, 32.8], [-1.82, 9.56, 32.29], [1.5, 9.56, 31.47], [-2.28, 7.96, 30.4], [1.03, 7.96, 29.56], [-0.86, 9.56, 29.06], [-3.63, 7.94, 28.29], [-1.33, 7.99, 27.18], [-4.19, 9.5, 26.5], [0.14, 9.67, 25.95], [-0.26, 12.75, 37.95], [1.81, 3.17, 36.71], [-0.86, 11.15, 36.05], [3.35, 4.77, 35.56], [0.52, 12.75, 34.67], [-3.24, 11.15, 33.62], [0.06, 11.15, 32.8], [-1.82, 12.75, 32.29], [1.5, 12.75, 31.47], [-2.3, 11.15, 30.39], [1.02, 11.14, 29.58], [-0.87, 12.74, 29.06], [2.44, 3.19, 28.23], [-1.36, 11.18, 27.17], [1.99, 4.67, 26.26], [0.02, 12.73, 25.67], [5.85, 7.96, 37.95], [1.81, 6.36, 36.71], [-0.86, 14.34, 36.05], [3.35, 7.96, 35.56], [-5.59, 7.96, 34.67], [2.87, 6.36, 33.62], [0.06, 14.34, 32.8], [4.29, 7.96, 32.29], [-4.62, 7.96, 31.47], [3.8, 6.36, 30.37], [1.02, 14.34, 29.59], [5.24, 7.95, 29.07], [2.45, 6.36, 28.15], [4.77, 6.34, 27.16], [2.03, 8.04, 26.27], [-5.98, 7.87, 26.0], [-0.26, 3.18, 37.95], [1.81, 9.55, 36.71], [-0.86, 1.58, 36.05], [3.35, 11.15, 35.56], [0.52, 3.18, 34.67], [2.87, 9.55, 33.62], [0.06, 1.58, 32.8], [-1.82, 3.17, 32.29], [1.5, 3.18, 31.47], [3.82, 9.56, 30.37], [1.02, 1.58, 29.58], [-0.85, 3.19, 29.02], [2.46, 9.56, 28.21], [4.77, 9.51, 27.19], [2.0, 11.29, 26.44], [-0.02, 3.07, 25.73], [-0.26, 6.37, 37.95], [1.81, 12.74, 36.71], [-0.86, 4.77, 36.05], [-2.77, 6.36, 35.56], [0.52, 6.37, 34.67], [-3.24, 4.77, 33.62], [0.06, 4.77, 32.8], [-1.82, 6.36, 32.29], [1.5, 6.37, 31.47], [-2.28, 4.77, 30.41], [1.03, 4.77, 29.58], [-0.86, 6.36, 29.05], [2.46, 12.75, 28.33], [-1.42, 4.75, 27.11], [-4.08, 6.34, 26.46], [0.22, 6.37, 26.22]], "largest_force_eV_per_A": 0.043}, "notes_on_the_results": {"warnings": ["The joined cell has rearranged, moving an atom of O in La₂O₂Se by 2.1 Å, and another search could end elsewhere.", "The crystals have begun to react or mix, and the values include that. These atoms have lost at least half of their shortest bonds to their own crystal, and are bonded to the other: 1 O of La₂O₂Se (from La to Nb)."]}, "run_times": ["structure search with the learned potential PET-MAD and D3 (170 atoms): 269 s on 16 vCPUs (AMD EPYC).", "r²SCAN+rVV10 potentials and edges of a bulk crystal in our DFT code (5 atoms): 5 s on 16 vCPUs (AMD EPYC).", "HSE06 band edges of a bulk crystal in our DFT code (5 atoms): 7 s on 16 vCPUs (AMD EPYC).", "r²SCAN+rVV10 relaxation of a slab in our DFT code, 5 runs (80 to 170 atoms): 72 to 979 s each on 16 vCPUs (Intel Xeon).", "r²SCAN+rVV10 single point of a slab in our DFT code, 2 runs (170 atoms): 200 to 257 s each on 60 vCPUs (AMD EPYC).", "r²SCAN+rVV10 single point of a slab in our DFT code, 3 runs (80 to 90 atoms): 46 to 285 s each on 16 vCPUs (Intel Xeon)."]}